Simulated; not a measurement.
{"formula": "Ba6N2Te3", "space_group": "R-3c", "property": "band gap", "method": {"name": "HSE06, without phonons or spin–orbit coupling, but for the values that name the coupling", "program": "dft", "known_error": "In our tests on 150 semiconductors to which it gave 1 to 4 eV, HSE06 missed the measured gap by 0.3 eV on average, and was up to about 1 eV too narrow in ionic ones."}, "notes": ["The change that spin–orbit coupling makes to the gap is from HSE06 made self-consistent with it.", "In our tests on 16 gaps under 4 eV, HSE06 with the coupling was 0.2 eV narrower than measured on average, and it can be 1 eV narrower in an ionic crystal.", "Coordinates of k are in the reciprocal axes of the conventional cell."], "structure": {"cell": {"a": 13.337, "c": 14.47}, "sites": [["Ba", "36f", 0.0311, 0.1681, 0.3788], ["N", "6a", 0, 0, 0.25], ["N", "6b", 0, 0, 0], ["Te", "18e", 0.3894, 0, 0.25]], "relaxed_in": "r²SCAN+rVV10", "starting_structure": "a guess, made by putting other elements into another crystal's structure, and relaxing or resizing it with learned potentials"}, "values": {"band_gap_eV": 2.41, "gap_type": "indirect", "valence_top_at": "Γ", "conduction_bottom_at": "zone-boundary point k = (0.5, 0.5, 0)", "least_direct_gap_eV": 2.45, "least_direct_gap_at": "Γ", "band_gap_with_spin_orbit_eV": 2.32, "least_direct_gap_with_spin_orbit_eV": 2.35}, "ground_state": {"method": "r²SCAN+rVV10", "program": "dft", "energy_above_hull_meV_per_atom": 0, "band_gap_eV": 1.84, "band_gap_with_spin_orbit_eV": 1.78, "magnetic_order": "none"}, "run_times": {"this_property": ["HSE06 single point with band energies (22 atoms, 3×3×3 k-mesh, bands at 3 k-points): 45 s on 32 vCPUs (AMD EPYC).", "HSE06 single point (22 atoms, 2×2×2 k-mesh): 20 s on 16 vCPUs (AMD EPYC).", "HSE06+SOC single point (22 atoms, 2×2×2 k-mesh): 63 s on 32 vCPUs (Intel Xeon).", "Together these used 63 vCPU-minutes."]}}